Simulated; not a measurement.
{"formula": "Hf4VRu5", "space_group": "P4/mmm", "property": "magnetic ground state among collinear orders", "method": {"name": "r²SCAN", "program": "dft", "known_error": "On metals of V to Ni other than oxides and halides in our tests, it told rightly whether a magnet has a net moment or is an antiferromagnet in 82 of 96, made strong magnets' net moments 14% too large on average, and gave moments to 13 of 22 that have no magnetic order. Its competing phases and elements may have used any of our builds. Put on one zero, their energies agreed within 0.13 meV per atom in nine of ten, but about one magnetic run in fifty ended in another state."}, "notes": ["The moments are spins alone, and a site's is that within a sphere whose radius is about 0.4 of its atom's shortest bond.", "The values with spin–orbit coupling rest on a further run, with no atom moved and the spins started along c. All the others leave it out.", "Plain r²SCAN's moments in the antiferromagnetic metals that we tested were about right where the measured ones are large, but 1 to 2 μB too high where those are about 2 μB or less. Plain r²SCAN also gives moments, small or large, to many metals that have no magnetic order."], "caution": "Some of these results are doubtful; see the notes after them.", "values": {"magnetic_order": "antiferromagnetic", "kind_of_order_is_decided_in_this_method": true, "net_moment_μB_per_formula_unit": 0.0, "site_moments_μB": {"V": [1.09, -1.09]}, "with_spin_orbit": {"sizes_of_spin_moments_μB": {"V": 1.12}}, "without_it_on_the_same_k_points": {"sizes_of_spin_moments_μB": {"V": 1.12}}, "list_of_orders": [{"order": "spins opposed in half of the V–V pairs at 3.20 Å, all at 4.53 Å and half at 15.83 Å", "energy_meV_per_magnetic_atom": -49}, {"order": "the ground state's order (spins opposed in half of the V–V pairs at 3.20 Å, all at 4.53 Å and all at 15.83 Å)", "energy_meV_per_magnetic_atom": -38}, {"order": "spins opposed in half of the V–V pairs at 3.20 Å, all at 4.53 Å and none at 15.83 Å", "energy_meV_per_magnetic_atom": -37}, {"order": "spins opposed in half of the V–V pairs at 3.20 Å, half at 4.53 Å and none at 15.83 Å", "energy_meV_per_magnetic_atom": -13.2}, {"order": "parallel spins", "energy_meV_per_magnetic_atom": 0}, {"order": "spins opposed in all of the V–V pairs at 3.20 Å, none at 4.53 Å and all at 15.83 Å", "energy_meV_per_magnetic_atom": 21}]}, "structure": {"cell": {"a": 3.198, "c": 15.844}, "sites": [["Hf", "2g", 0, 0, 0.1918], ["Hf", "2g", 0, 0, 0.3972], ["V", "1a", 0, 0, 0], ["Ru", "1d", 0.5, 0.5, 0.5], ["Ru", "2h", 0.5, 0.5, 0.0909], ["Ru", "2h", 0.5, 0.5, 0.2953]], "relaxed_in": "r²SCAN", "starting_structure": "a guess, made by putting other elements into a known structure and scaling its cell"}, "ground_state": {"method": "r²SCAN", "program": "dft", "energy_above_hull_meV_per_atom": 44}, "notes_on_the_results": {"notes": ["By their coarse meshes of k-points, the list's energies can be several meV off.", "Spins are opposed in half of the V–V pairs at 3.20 Å and in all at 4.52 Å. The spins form alternating (101) layers, 3.1 Å apart.", "This is the lowest state found from nine collinear starts. The list's distances and energies, per V, are from rougher runs with fewer k-points, on the structure relaxed from parallel spins. With the two compared states relaxed and with the full k-points, this state lies 56 meV per V below parallel spins. The list leaves out further states, from +1.5 up."]}}